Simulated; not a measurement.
{"series": "Adsorption of TiCl4 on AlN(10-10)", "what_changes": "how the surface is ended", "about": "These values are gathered from the members' own records, and the series may have further members that aren't given here. A pair of members is compared in the methods that have both. The methods disagree on it if two put it in opposite orders, each by more than any stated margin, and it's otherwise too close to tell if one is within that margin. Signs are counted likewise. A percentage is null where the mean size is within the margin. Agreement between methods doesn't show that they're right.", "quantities": [{"quantity": "adsorption energy, in eV", "methods_and_checks": ["Plane-wave PAW DFT, with one adsorbate in a periodic slab's cell. A learned potential proposed the poses, r²SCAN+rVV10 relaxed the best, and the other functionals took its lowest structure, which they relaxed again on metals and left as it was elsewhere, so another form may be lower in them. Each value is for the lowest structure found in which the adsorbate stays whole, counted from the clean slab and the free adsorbate, and is negative for binding. A member that reacted in every start, or in effect in its lowest structure, is missing. Reactions weren't searched for and no barrier was calculated, so a member with no remark on a lower product may be only metastable too. Members can also differ in their cell, as each one's coverage shows, and unlike surfaces in their slab's thickness and in how fully they're ended."], "members": [{"member": "bare AlN(10-10)", "note": "1.1 per nm²; Ti bonded to the surface's N at 1.94 Å, with 4 Ti–Cl bonds much stretched; its class is unchecked against measurements; its own record has a doubt", "r²SCAN+rVV10": -4.75, "rev-vdW-DF2": -4.33, "RPBE-D3": -4.48, "HSE06-D3": -5.22, "ωB97M-V": -4.81}, {"member": "AlN(10-10), with one F on each top Al and one H on each top N", "note": "1.1 per nm²; Ti bonded to the surface's F at 2.26 Å, hydrogen-bonded; its class is unchecked against measurements", "r²SCAN+rVV10": -0.87, "rev-vdW-DF2": -0.61, "RPBE-D3": -0.56, "HSE06-D3": -0.97, "ωB97M-V": -0.89}, {"member": "AlN(10-10), with one NH₂ on each top Al and one H on each top N", "note": "1.1 per nm²; Ti bonded to the surface's N at 2.23 Å, hydrogen-bonded; its class is unchecked against measurements", "r²SCAN+rVV10": -1.71, "rev-vdW-DF2": -1.39, "RPBE-D3": -1.62, "HSE06-D3": -1.95, "ωB97M-V": -1.8}, {"member": "AlN(10-10), with one OH on each top Al and one H on each top N", "note": "1.1 per nm²; Ti bonded to the surface's O at 2.15 Å, hydrogen-bonded; counted from a metastable form of the clean slab; its class is unchecked against measurements", "r²SCAN+rVV10": -1.71, "rev-vdW-DF2": -1.38, "RPBE-D3": -1.36, "HSE06-D3": -1.86, "ωB97M-V": -1.79}], "agreement": {"margin": 0.05, "all methods": {"on_each_member's_sign": {"agree": 4, "disagree": 0}, "on_each_pair's_order": {"agree": 5, "disagree": 0, "too_close_to_tell": 1}}, "rev-vdW-DF2 against r²SCAN+rVV10": {"on_each_member's_sign": {"agree": 4, "disagree": 0}, "on_each_pair's_order": {"agree": 5, "disagree": 0, "too_close_to_tell": 1}, "mean_difference": 0.333, "mean_absolute_difference_as_percent_of_the_mean_size": 14.7, "mean_absolute_difference_in_changes_between_members_as_percent_of_their_mean_size": 4.2}, "RPBE-D3 against r²SCAN+rVV10": {"on_each_member's_sign": {"agree": 4, "disagree": 0}, "on_each_pair's_order": {"agree": 5, "disagree": 0, "too_close_to_tell": 1}, "mean_difference": 0.255, "mean_absolute_difference_as_percent_of_the_mean_size": 11.3, "mean_absolute_difference_in_changes_between_members_as_percent_of_their_mean_size": 7.0}, "HSE06-D3 against r²SCAN+rVV10": {"on_each_member's_sign": {"agree": 4, "disagree": 0}, "on_each_pair's_order": {"agree": 5, "disagree": 0, "too_close_to_tell": 1}, "mean_difference": -0.24, "mean_absolute_difference_as_percent_of_the_mean_size": 10.6, "mean_absolute_difference_in_changes_between_members_as_percent_of_their_mean_size": 10.3}, "ωB97M-V against r²SCAN+rVV10": {"on_each_member's_sign": {"agree": 4, "disagree": 0}, "on_each_pair's_order": {"agree": 5, "disagree": 0, "too_close_to_tell": 1}, "mean_difference": -0.0625, "mean_absolute_difference_as_percent_of_the_mean_size": 2.8, "mean_absolute_difference_in_changes_between_members_as_percent_of_their_mean_size": 2.0}}}]}